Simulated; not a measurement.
{"stack_from_the_bottom_up": "Ru(0001) | Al3W-terminated Al5W(10-10)", "subject": "The electrical resistance and the adhesion of a clean, sharp join of two conductors, as at the floor of a via in a chip's wiring.", "series": ["Sharp joins with Ru(0001) (what changes is the other conductor, and with it the match of the lattices)", "Sharp joins with Al3W-terminated Al5W(10-10) (what changes is the other conductor, and with it the match of the lattices)"], "method": "A search on learned potentials, and then plane-wave PAW DFT.", "no_result": "In none of 360 trials on learned potentials did the stack keep its crystals whole and unmixed.", "run_times": ["r²SCAN relaxation of a bulk crystal, in the DFT code (2 atoms): 7 s on 8 vCPUs (AMD EPYC).", "r²SCAN relaxation of a bulk crystal, in the DFT code (12 atoms): 15 s on 16 vCPUs (Intel Xeon).", "r²SCAN relaxation of the bulk crystals on their common plane lattice, in the DFT code (12 atoms): 87 s on 16 vCPUs (AMD EPYC).", "search for the stack's forms with the learned potentials PET-MAD-XS and PET-MAD, 2 runs (121 atoms): 523 to 681 s each on 16 vCPUs (AMD EPYC, Intel Xeon)."]}